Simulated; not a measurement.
{"formula": "Cs3GeS3", "space_group": "C2/m", "property": "effective masses", "method": {"name": "r²SCAN+rVV10 without spin–orbit coupling or phonons, as the bare bands' conductivity masses, averaged over each edge's carriers at 300 K", "program": "The DFT code and BoltzTraP2 26.3.1", "known_error": "In our tests against HSE06 with spin–orbit coupling, r²SCAN's mean masses were 8% off for the electrons of 12 semiconductors and 13% off for the holes of nine, which were mostly too light."}, "notes": ["A carrier's mass is the harmonic mean over directions.", "The distance to the next band is the least at one k-point, among the states within 0.1 eV of the edge.", "Coordinates of k are in the reciprocal axes of the conventional cell.", "The remaining notes are on the crystal's structure and ground state.", "The gap in r²SCAN+rVV10 is typically 20 to 30% too narrow, by our tests."], "structure": {"cell": {"a": 9.297, "b": 13.326, "c": 8.602, "beta": 115.08}, "sites": [["Cs", "4e", 0.25, 0.25, 0], ["Cs", "4h", 0, 0.1711, 0.5], ["Cs", "4i", 0.2721, 0, 0.3145], ["Ge", "4i", 0.3881, 0, 0.8507], ["S", "4i", 0.1509, 0, 0.8603], ["S", "8j", 0.0919, 0.363, 0.2893]], "relaxed_in": "r²SCAN+rVV10", "starting_structure": "a guess, made by putting other elements into another crystal's structure, and relaxing or resizing it with learned potentials"}, "values": {"electron_mass_mₑ": 0.76, "electron_masses_by_direction_mₑ": {"at 9° from the normal to the ab plane": 0.62, "along b": 0.63, "at 9° from a": 1.3}, "electron_density_of_states_mass_mₑ": 1.2, "effective_density_of_conduction_states_at_300_K_per_cm3": 3.4e+19, "conduction_bottom_at": "near k = (0.31, 0, 0.3)", "distance_to_the_next_conduction_band_eV": 0.64, "hole_mass_mₑ": 1.7, "hole_masses_by_direction_mₑ": {"at 4° from the normal to the ab plane": 1.4, "along b": 1.4, "at 4° from a": 3.5}, "hole_density_of_states_mass_mₑ": 2.4, "effective_density_of_valence_states_at_300_K_per_cm3": 9.3e+19, "valence_top_at": "near k = (0.2, 1, 0)", "distance_to_the_next_valence_band_eV": 0.4}, "ground_state": {"method": "r²SCAN+rVV10", "program": "dft", "energy_above_hull_meV_per_atom": 0, "magnetic_order": "none"}, "run_times": {"this_property": ["r²SCAN+rVV10 single point with band energies, 5 runs (14 atoms, 3×3×3 k-mesh): from 7 s (bands at 39 k-points) to 25 s (bands at 320 k-points) on 16 vCPUs (AMD EPYC), summing to 91 s.", "r²SCAN+rVV10 single point with band energies (14 atoms, 3×3×3 k-mesh, bands at 2 k-points): 13 s on 4 vCPUs (Intel Xeon).", "BoltzTraP2, band interpolation and Boltzmann transport (14 atoms, 3 bands, 527 irreducible k-points): 4 s on 4 vCPUs (AMD EPYC).", "Together these used 25 vCPU-minutes."]}}